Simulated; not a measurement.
{"reaction": "AlH(CH3)2 + SiHCl → Al(SiH2Cl)(CH3)2", "what": "Insertion in the gas: SiHCl inserts into the Al–H bond.", "about": "One reaction of two uncharged molecules in the gas. The first is a precursor for atomic layer or chemical vapour deposition, a fragment of one or the product of its earlier exchanges, and the other a co-reactant, etchant, by-product or radical that it may meet. Such reactions run where doses overlap, and are only analogues of those on a surface. The reaction was listed by rule, so the same pair may react faster in another way, and its molecules may never have been made. Each is taken as a monomer, though some, such as BH3 and many of Al's, dimerise. Formulas show which atoms are joined, and no multiple bonds.", "method": {"program": "PySCF 2.15.1, in Gaussian basis sets with density fitting. Elements beyond Kr have scalar-relativistic core potentials, and lighter ones no relativity.", "search": "The learned potential OrbMol-v2 searched each molecule's shapes, conformers and spins. It sought the path from random guesses with the bonds half made, and by drawing the free molecules together, and followed each saddle down on both sides. Isomers of one complex are taken to interconvert freely.", "structures": "The lowest few forms of each molecule and the lowest path's saddles were relaxed in ωB97X-D3(BJ), in def2-TZVP with def2-SVP on C and H. So were that path's intermediates, and the reactants' complex and the deepest one where the potential binds them by over 34 kJ/mol, in one whole spin. That functional also gave the harmonic vibrations (by finite differences), the dipoles, the Mayer bond orders and the Hirshfeld charges, whose free atoms are spherical, spin-restricted Hartree–Fock ones.", "energies": "Single points on those structures in def2-TZVPD, with no counterpoise correction. ωB97M-V is the main method, and each molecule has the spin that is lowest in it. Open shells are unrestricted, and so is a singlet saddle, pair's complex or molecule with a partly filled d shell, where ωB97X-D3(BJ) finds that lower. Those states were tested for stability only in that functional, from which the others start. The d⁰ molecules of Cr, Ru and Os were tested too, unless a doubt says otherwise, but are taken as open shells only where all four functionals prefer that by 8 kJ/mol or more, since exact exchange favours it. Other singlet molecules are restricted and untested. r²SCAN has no exact exchange, and usually puts barriers too low. Spin–orbit coupling is left out, but for the levels of free O, OH and halogen atoms, which are from separate first-order PBE0 runs in our DFT code.", "CCSD(T)": "On restricted Hartree–Fock orbitals with a frozen core, in def2-TZVPP, plus MP2's change on going to def2-QZVPP. It isn't extrapolated to a complete basis. Transition metals' outer s and p shells, and the d shells of Ga to Br and In to I, are correlated in these valence bases with no counterpoise correction, which overbinds their saddles and complexes (by up to 26 kJ/mol, or 39%, in a few tests in MP2).", "thermal_terms": "Ideal gases at 1 bar, of rigid rotors with unscaled harmonic vibrations, each in one conformer. The entropy of modes under about 100 cm⁻¹ is damped by Grimme's formula. All the methods share these terms.", "rates": "Transition-state theory from the free reactants over each saddle, with Eckart's tunnelling. That is in series with their meeting, as hard spheres 5 Å across, and with the products' parting, by detailed balance with such a meeting (or for a single product, with its falling apart at kT/h). They're forward rates, in the limit of high pressure, with any complex in a steady state. An error of 10 kJ/mol changes one eightfold at 300 °C. The shared entropies' error can be tenfold too, and isn't in the spread."}, "known_errors": ["Against measurements on small molecules, ωB97M-V missed three of our five marks. Its reaction enthalpies are off by 7 kJ/mol on average (8%) in 27 cases with no transition metal, which passed, and by 20 (24%) in 14 with one, which missed. Its 16 rates of abstraction are off threefold on average, which passed. Its 12 other rates are off twentyfold, and their changes between like cases by 106%, which missed. The worst are its only two of transition metals: Ti(NMe2)4 with NH3 is ten million times too slow, for no known reason, and Fe(CO)4 with H2, which changes spin, 20,000 times too fast. Its 20 activation energies are off by 7 kJ/mol (42%), which missed. In that order CCSD(T), which lacks that Ti case, is off by 6%, 16%, elevenfold, eightfold and 21%. Four more cases have no calculated rate. Nearly all the rates are of silanes and germanes, and none is of Mo, W, Ru, Rh or Ir, nor of an exchange between centres, a silylation, an addition to an oxo or a transfer of O.", "In 47 random cases with a rate, most of them small, a separate search from other random starts gave one over ten times higher in 1 (2%), by 300,000 times, and over ten times lower in 2.", "DFT refines only the potential's lowest saddle for a stage, unless that fails. "], "molecules": {"AlH(CH3)2": {"spin": "singlet", "reacting_bonds": ["Al–H 1.59 Å, order 0.94"], "charges_e": ["Al +0.55"], "dipole_D": 0.75, "symmetry_number": 2}, "SiHCl": {"spin": "singlet", "dipole_D": 1.05, "symmetry_number": 1}, "Al(SiH2Cl)(CH3)2": {"spin": "singlet", "reacting_bonds": ["Al–Si 2.45 Å, order 0.86", "Si–H 1.49 Å, order 0.94"], "charges_e": ["Al +0.51", "Si +0.15"], "dipole_D": 2.67, "symmetry_number": 1}}, "the_parted_bond_in_the_product": "Al–H 3.35 Å, order 0.00", "reaction_enthalpy_at_298_K_kJ_mol": {"ωB97M-V": -176.5, "PW6B95-D3(BJ)": -190.4, "PBE0-D3(BJ)": -206.6, "r²SCAN-D4": -206.6, "CCSD(T)": -187.0, "range": "30.1 kJ/mol, 16% of their mean size", "signs": "agree"}, "of_which_zero_point_kJ_mol": 13.4, "reaction_entropy_at_298_K_J_mol_K": -156.5, "ωB97M-V_reaction_free_energy_at_1_bar_kJ_mol": {"100 °C": -117.4, "200 °C": -100.9, "300 °C": -84.5, "400 °C": -68.1}, "paths": [{"whole_spin": "singlet", "tries": 64, "path": "The lowest found. A lower one may exist.", "stages": [{"no_barrier": "On the potential the free reactants can fall together into the product with no barrier. ωB97X-D3(BJ) single points at 21 places on that approach, from +1 to -223 kJ/mol over those molecules in their lowest spins, show none over 4 kJ/mol, though one between two of them wouldn't show, and that functional and basis tend to bind more than ωB97M-V does."}], "lowest_complexes_found": [{"what": "the reactants' complex", "enthalpy_over_the_free_reactants_at_298_K_kJ_mol": {"ωB97M-V": -103.9, "PW6B95-D3(BJ)": -115.5, "PBE0-D3(BJ)": -122.3, "r²SCAN-D4": -123.8, "range": "19.9 kJ/mol, 17% of their mean size", "signs": "agree"}, "entropy_at_298_K_J_mol_K": -182.5, "parting": ["Al–H 1.57 Å, order 0.96"], "forming": ["Al–Si 2.62 Å, order 0.34", "Si–H 3.59 Å, order 0.00"], "other_bonds_between_the_two": ["Al–H 1.73 Å, order 0.42", "C–Si 2.04 Å, order 0.77"], "charge_on_the_first_reactants_atoms_e": 0.13}]}], "rates": {"no_saddle": "The methods enter only by the reaction's free energy, so their agreement says nothing of the rate's error.", "°C": [100, 200, 300, 400], "log10_rate_constant_cm3_per_molecule_and_s": {"hard spheres": [-9.4, -9.3, -9.3, -9.3]}, "ωB97M-V_log10_chance_per_collision": [0.0, 0.0, 0.0, 0.0], "ωB97M-V_limited_at_300_°C_by": "the reactants' meeting, so this is only a ceiling, and the need to line up can make the real rate far lower"}, "doubts": ["A single product has to lose its energy in collisions, so at a reactor's low pressure the rate can be far lower, or the product may fall apart in another way."], "run_times": ["search over shapes, conformers and spins, with the learned potential OrbMol-v2, 3 runs (3 to 13 atoms): 14 to 39 s each on 4 vCPUs (AMD EPYC).", "ωB97X-D3(BJ) relaxations and vibrations, and single points in four functionals, in PySCF, 2 runs (3 to 10 atoms): 33 to 106 s each on 4 vCPUs (AMD EPYC).", "ωB97X-D3(BJ) relaxations and vibrations, and single points in four functionals, in PySCF (13 atoms): 474 s on 8 vCPUs (AMD EPYC).", "search for a reaction's path, with the learned potential OrbMol-v2 (13 atoms): 221 s on 16 vCPUs (AMD EPYC).", "ωB97X-D3(BJ) single points along a path, in PySCF (13 atoms): 96 s on 8 vCPUs (AMD EPYC).", "ωB97X-D3(BJ) relaxation of a complex, its vibrations, and single points in four functionals, in PySCF (13 atoms): 269 s on 8 vCPUs (AMD EPYC).", "CCSD(T) in a triple-zeta basis, and MP2 in that and a quadruple-zeta one, in PySCF, 2 runs (3 to 10 atoms): 40 to 158 s each on 4 vCPUs (AMD EPYC).", "CCSD(T) in a triple-zeta basis, and MP2 in that and a quadruple-zeta one, in PySCF (13 atoms): 802 s on 8 vCPUs (Intel Xeon)."]}